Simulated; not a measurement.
{"formula": "Fr2KRuF6", "space_group": "Fm-3m", "property": "magnetic ground state among collinear orders", "method": {"name": "r²SCAN", "program": "dft", "known_error": "On insulators without a U in our tests, it told rightly whether a magnet has a net moment or is an antiferromagnet in 124 of 135, missed measured ordered moments by 0.4 μB on average, and gave an order to 9 of 22 that really have none."}, "notes": ["The moments are spins alone, and a site's is that within a sphere whose radius is about 0.4 of its atom's shortest bond. That holds only a third to three quarters of a 4d or 5d ion's spin.", "The values with spin–orbit coupling rest on a further run, with no atom moved and the spins started along c. All the others leave it out.", "Nearly all the compounds of Fr from which the hull is built are copies of like elements' compounds, so a missing competing phase is likelier than usual.", "The magnetic orders were compared without spin–orbit coupling, which is strong on Ru, and can change which is lowest."], "caution": "Some of these results are doubtful; see the notes after them.", "structure": {"cell": {"a": 9.189}, "sites": [["Fr", "8c", 0.25, 0.25, 0.25], ["K", "4a", 0, 0, 0], ["Ru", "4b", 0.5, 0.5, 0.5], ["F", "24e", 0.2811, 0, 0]], "relaxed_in": "r²SCAN", "starting_structure": "a guess, made by putting other elements into another crystal's structure, with its cell estimated from like compounds, by learned potentials and a fit to DFT's volumes"}, "values": {"magnetic_order": "ferromagnetic", "kind_of_order_is_decided_in_this_method": false, "net_moment_μB_per_formula_unit": 1.0, "magnetisation_T": 0.06, "site_moments_μB": {"Ru": 0.64, "F": [0.03, -0.01]}, "with_spin_orbit": {"sizes_of_spin_moments_μB": {"Ru": 0.64}, "net_spin_moment_μB_per_formula_unit": 0.99}, "without_it_on_the_same_k_points": {"sizes_of_spin_moments_μB": {"Ru": 0.64}, "net_spin_moment_μB_per_formula_unit": 1.0}, "list_of_orders_from_another_structure_or_filling": [{"order": "spins opposed in all of the Ru–Ru pairs at 6.47 Å and half at 6.51 Å", "energy_meV_per_magnetic_atom": -0.3}, {"order": "spins opposed in none of the Ru–Ru pairs at 6.47 Å and all at 6.51 Å", "energy_meV_per_magnetic_atom": -0.2}, {"order": "spins opposed in half of the Ru–Ru pairs at 6.47 Å and half at 6.51 Å", "energy_meV_per_magnetic_atom": -0.2}, {"order": "parallel spins", "energy_meV_per_magnetic_atom": 0}]}, "ground_state": {"method": "r²SCAN", "program": "dft", "energy_above_hull_meV_per_atom": 0}, "notes_on_the_results": {"notes": ["By their coarse meshes of k-points, the list's energies can be several meV off.", "The runs in the list of orders had another structure, spin state or filling of the orbitals than the ground state, so their energies don't measure the coupling of its spins.", "The lowest orders that were compared lie within 1 meV per magnetic atom of each other, so in this method the crystal would order only below about 10 K, if at all, unless other pairs of spins couple more strongly.", "The magnetic order is undecided, since the lowest states are too close to rank with confidence. One of them has opposed spins and no net moment, and the values are for another.", "No state is clearly lower than this one, of those found from 12 collinear starts. The list's distances and energies, per Ru, are from rougher runs with fewer k-points, on one structure close to the final one. With the two compared states relaxed and with the full k-points, the best other state lies 0.2 meV per Ru lower. That is so slight that parallel spins are shown by convention. In the rougher runs, an opposed order at −0.3 meV per Ru has a gap in r²SCAN that is 0.07 eV wider than parallel spins'.", "Parallel spins gain 265 meV per Ru on leaving the crystal's symmetry, under which the electrons share a degenerate level's orbitals equally. That comes from filling some of those orbitals rather than others, together with the distortion, and mostly from the filling if the atoms hardly move.", "A distortion to a lower symmetry strains the crystal by up to 0.9% and shifts atoms by up to 0.03 Å, which is averaged out in the structure that is given. Before that averaging, Ru has 6 F (4 at 1.99 and 2 at 2.06 Å).", "Without a U, the gap in r²SCAN of a compound with moments on an open d shell can be several times too narrow."]}}